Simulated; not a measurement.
{"property": "segregation of a dopant, solute or vacancy to a planar fault", "host": "Ag", "host_structure": "fcc", "fault": "top of the slip by 1/6[1 1 -2] on (1 1 1)", "guest": "As on a site of Ag", "series": ["Guests on sites of Ag at the top of the slip by 1/6[1 1 -2] on (1 1 1) in fcc Ag"], "definition": "A segregation energy is that of the cell with the guest at a site, less that with it at the reference, 10.7 Å from the fault's middle. A negative one means that the fault binds the guest. The crystal has slipped by 0.52 of the vector, where its energy is highest, so a negative one lowers the barrier to slip.", "method": "r²SCAN, with plane waves and PAW, in a fixed periodic cell of 108 sites, in which the faults lie 21 Å apart and the guest 10.1 Å from its images. The learned potential PET-MAD, which knows no charge, relaxed 15 starts, with the guest or its neighbours pushed off each site. r²SCAN relaxed every atom, from each ideal site, keeping each start's symmetry, with each atomic plane's centre held sideways. The plane waves faded out smoothly about a cutoff of 420 eV, with Gaussian smearing of 0.2 eV, and energies are taken to zero width. It was relaxed on 4×4×1 k-points, and its energy is on 6×6×2. The DFT code's search for lower electronic states ran on each final structure, on the coarser mesh, and included magnetic ones. PBEsol and RPBE repeated the main sites as single points on r²SCAN's structures, at 330 and 330 eV. The structures were scaled by 0.988 for PBEsol and 1.026 for RPBE, which brings the pure host to that functional's own volume. There is no spin–orbit coupling, and no vibration or temperature. Neighbours are listed out to 3.54 Å, or to 1.22 times the nearest one's distance if that is more.", "known_errors": "These segregation energies haven't been checked against measurements. Wider or longer cells, or denser k-meshes, moved the energies of ten substitutional solutes in nonmagnetic elemental metals by 0.005 eV (5%) on average, and at most by 0.02. Larger cells weren't tried in compounds. A search with three times the starts and no symmetry changed one of 13 cases drawn at random, none of them an interstitial, by over 0.01 eV. That was Ni in TiN, by 0.06, which can leave its site in several directions. A metal's expansion is an estimate, corrected by the finer mesh's stress and a guessed stiffness, and can differ by 0.05 Å from its relaxed structure's.", "segregation_energy_on_the_site_nearest_the_fault's_middle_eV": {"r2SCAN": -0.058, "PBEsol": -0.075, "RPBE": -0.041}, "agreement": "The methods agree on the sign. They span 0.034, or 59% of their mean size.", "sites": [{"height_ang": -1.22, "segregation_energy_eV": {"r2SCAN": -0.058, "PBEsol": -0.075, "RPBE": -0.041}, "r2SCAN": {"without_the_guest": {"neighbours_ang": "2 Ag at 2.839, 9 Ag at 2.904, 1 Ag at 3.479, 1 Ag at 3.527", "bader_charge_e": 0.0}, "neighbours_ang": "2 Ag at 2.835, 1 Ag at 2.893, 2 Ag at 2.902, 4 Ag at 2.915, 2 Ag at 2.926, 1 Ag at 3.525", "move_off_the_site_ang": 0.02, "bader_charge_e": -0.33, "segregation_on_the_coarser_mesh_eV": -0.058}}, {"height_ang": -3.59, "segregation_energy_eV": {"r2SCAN": -0.002, "PBEsol": -0.013, "RPBE": 0.002}, "r2SCAN": {"without_the_guest": {"neighbours_ang": "12 Ag at 2.903", "bader_charge_e": 0.0}, "neighbours_ang": "6 Ag at 2.913, 6 Ag at 2.920", "move_off_the_site_ang": 0.0, "bader_charge_e": -0.32, "segregation_on_the_coarser_mesh_eV": 0.006}}, {"height_ang": -5.96, "segregation_energy_eV": {"r2SCAN": 0.003}, "r2SCAN": {"without_the_guest": {"neighbours_ang": "12 Ag at 2.903", "bader_charge_e": 0.0}, "neighbours_ang": "6 Ag at 2.913, 6 Ag at 2.920", "move_off_the_site_ang": 0.0, "bader_charge_e": -0.32, "segregation_on_the_coarser_mesh_eV": 0.007}}, {"height_ang": -8.33, "segregation_energy_eV": {"r2SCAN": 0.002}, "r2SCAN": {"without_the_guest": {"neighbours_ang": "12 Ag at 2.903", "bader_charge_e": 0.0}, "neighbours_ang": "6 Ag at 2.913, 6 Ag at 2.920", "move_off_the_site_ang": 0.0, "bader_charge_e": -0.32, "segregation_on_the_coarser_mesh_eV": 0.003}}, {"height_ang": -10.7, "role": "the reference", "stands_at_eV": 0.0, "r2SCAN": {"without_the_guest": {"neighbours_ang": "12 Ag at 2.903", "bader_charge_e": 0.0}, "neighbours_ang": "6 Ag at 2.914, 6 Ag at 2.919", "move_off_the_site_ang": 0.0, "bader_charge_e": -0.32}}], "change_in_the_fault's_energy_for_each_percent_of_those_sites_mJ_per_m2": {"about": "It's an estimate for dilute guests spread at random, with no segregation. One part sums the energies on the 6 atomic planes of Ag nearest the fault, and is uncertain by about 0.7, from the reference alone. The other is from the fault's own stress, as each per cent changes the lattice by +0.037%, taken as alike along all axes.", "r2SCAN": -2.2, "its_parts": {"from_the_sites": -2.5, "from_the_lattice": 0.3}}, "relaxation_volume_at_the_reference_from_the_cell's_pressure_r2SCAN_ang3": 1.9, "clean_fault_r2SCAN": {"energy_mJ_per_m2": 103, "expansion_along_the_normal_ang": 0.07, "volume_for_each_site_ang3": 17.36}, "perfect_crystal_r2SCAN": {"space_group": "Fm-3m (225)", "unstrained_cell_to_which_the_indices_refer": {"a_ang": 4.105, "b_ang": 4.105, "c_ang": 4.105, "alpha": 90.0, "beta": 90.0, "gamma": 90.0}, "bulk_modulus_at_fixed_shape_and_sites_GPa": 103}, "structures_r2SCAN": {"about": "The atoms are those nearest the guest, in Å from it, with z along the fault's normal.", "cell_ang": [[8.708, -5.028, 0.0], [0.0, 10.055, 0.0], [0.755, 0.436, 21.407]], "at_a_height_of_-1.22_ang": ["As 0.000 0.000 0.000", "Ag 0.763 -1.223 2.441", "Ag -0.678 1.272 2.441", "Ag -1.441 -0.832 -2.367", "Ag -1.449 -2.514 0.016", "Ag -2.902 0.002 0.016", "Ag 1.472 -2.514 0.004", "Ag -1.441 2.532 0.004", "Ag 1.472 -0.830 -2.375", "Ag 0.018 1.690 -2.375", "Ag 1.474 2.528 0.017", "Ag 2.926 0.012 0.017", "Ag -2.164 -1.249 2.487", "Ag 2.253 1.301 2.484", "Ag 0.012 -3.355 -2.373", "Ag -2.899 1.688 -2.373", "Ag 2.926 1.690 -2.370", "Ag -0.687 -3.750 2.453", "Ag -3.591 1.280 2.453", "Ag 3.674 -1.231 2.457", "Ag 0.771 3.798 2.457", "Ag -0.684 -0.395 4.822", "Ag 2.213 -3.736 2.453", "Ag -2.129 3.785 2.453", "Ag -4.340 -0.828 -2.364", "Ag -2.887 -3.344 -2.364", "Ag -4.342 -2.507 0.012", "Ag 0.018 -5.017 0.011", "Ag -4.336 2.524 0.011", "Ag 0.013 -1.666 -4.736"], "at_the_reference": ["As 0.000 0.000 0.000", "Ag 1.456 -2.523 0.000", "Ag -1.456 2.523 0.000", "Ag 1.456 2.523 0.001", "Ag 2.914 0.000 0.001", "Ag -1.456 -2.523 -0.001", "Ag -2.914 0.000 -0.001", "Ag 0.000 -1.682 2.386", "Ag 1.457 -0.841 -2.386", "Ag -1.457 0.841 2.386", "Ag 0.000 1.682 -2.386", "Ag 1.456 0.841 2.387", "Ag -1.456 -0.841 -2.387", "Ag 2.912 1.681 -2.383", "Ag -2.912 -1.681 2.383", "Ag 0.000 -3.363 -2.384", "Ag 2.912 -1.682 2.384", "Ag -2.912 1.682 -2.384", "Ag 0.000 3.363 2.384", "Ag 2.900 3.351 2.373", "Ag -4.352 -0.836 -2.373", "Ag 4.352 0.836 2.373", "Ag -2.900 -3.351 -2.373", "Ag 1.453 -4.187 2.372", "Ag 2.899 -3.352 -2.372", "Ag -2.899 3.352 2.372", "Ag -1.453 4.187 -2.372", "Ag 4.354 2.514 0.000", "Ag 0.000 5.028 0.000", "Ag -4.354 2.514 0.000"]}, "run_times": ["r²SCAN relaxation of the perfect crystal, in the DFT code (1 atoms): 11 s on 8 vCPUs (AMD EPYC).", "r²SCAN single points of the perfect crystal, in the DFT code (9 atoms): 43 s on 8 vCPUs (AMD EPYC).", "r²SCAN relaxations and single points along a slip, in the DFT code, 2 runs (9 atoms): 97 to 761 s each on 16 vCPUs (AMD EPYC).", "a search of a guest's sites and forms on the learned potential PET-MAD (108 atoms): 45 s on 16 vCPUs (AMD EPYC).", "r²SCAN runs of the wide cell without a guest, in the DFT code, 2 runs (108 atoms): 112 to 490 s each on 16 vCPUs (AMD EPYC, AMD EPYC 9755).", "r²SCAN relaxation and single point of a guest at one site, in the DFT code, 5 runs (108 atoms): 743 to 3,823 s each on 16 vCPUs (AMD EPYC, Intel Xeon).", "PBEsol search for the perfect crystal's volume, in the DFT code (1 atoms): 5 s on 8 vCPUs (AMD EPYC).", "PBEsol single points on r²SCAN's structures, in the DFT code, 3 runs (108 atoms): 541 to 1,024 s each on 16 vCPUs (Intel Xeon).", "RPBE search for the perfect crystal's volume, in the DFT code (1 atoms): 6 s on 8 vCPUs (AMD EPYC).", "RPBE single points on r²SCAN's structures, in the DFT code, 3 runs (108 atoms): 346 to 441 s each on 16 vCPUs (AMD EPYC, Intel Xeon)."]}